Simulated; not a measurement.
{"series": "Ideal strengths of L1₀ TiAl", "what_changes": "the load", "about": "These values are gathered from the members' own records, and the series may have further members that aren't given here. A pair of members is compared in the methods that have both. The methods disagree on it if two put it in opposite orders, each by more than any stated margin, and it's otherwise too close to tell if one is within that margin. Signs are counted likewise. A percentage is null where the mean size is within the margin. Agreement between methods doesn't show that they're right.", "quantities": [{"quantity": "the peak stress, in GPa", "methods_and_checks": [{"for": ["tension along [0 0 1]", "tension along [1 0 0]", "tension along [1 0 1]", "tension along [1 1 0]", "tension along [1 1 1]"], "about": "The ideal strength is the first peak of the true stress against the engineering strain, along a path that keeps the cell's periodicity and the symmetry that the load leaves. It is an upper bound for a crystal with no defects, and real ones usually fail far below it. Each functional followed its own path in VASP 6.6.1 (a patched build). On the cases calculated so far, the main method missed its check against published measurements, most of them taken from abstracts or at second hand: the limit in tension should be at least the strength of the best whiskers, nanowires and sheets, and was 2.4 times that at the median of 31 axes. But it was over 10% below in 5, mostly fcc metals along [1 1 0], whose measurements are themselves doubtful. Over all, the order was right in 84% of the pairs whose measurements differ by over 30%."}, {"for": ["compression along [0 0 1]", "compression along [1 0 0]", "compression along [1 1 0]", "uniaxial strain normal to (0 0 1)", "uniaxial strain normal to (1 0 0)", "uniaxial strain normal to (1 1 0)", "biaxial tension in (0 0 1)", "biaxial tension in (1 0 0)", "biaxial tension in (1 1 0)", "hydrostatic tension"], "about": "The ideal strength is the first peak of the true stress against the engineering strain, along a path that keeps the cell's periodicity and the symmetry that the load leaves. It is an upper bound for a crystal with no defects, and real ones usually fail far below it. Each functional followed its own path in VASP 6.6.1 (a patched build). Values of this sort haven't been checked against measurements."}, {"for": ["shear on (0 0 1) along [1 0 0]", "shear on (0 0 1) along [1 1 0]", "shear on (1 1 0) along [1 -1 0]", "shear on (1 1 1) along [-1 -1 2]", "shear on (1 1 1) along [1 -1 0]", "shear on (1 1 1) along [1 0 -1]", "shear on (1 1 1) along [1 1 -2]"], "about": "The ideal strength is the first peak of the true stress against the engineering strain, along a path that keeps the cell's periodicity and the symmetry that the load leaves. It is an upper bound for a crystal with no defects, and real ones usually fail far below it. Each functional followed its own path in VASP 6.6.1 (a patched build). On the cases calculated so far, the main method missed its check against published measurements, most of them taken from abstracts or at second hand: a crystal's lowest limit in shear differed from the stress at an indenter's first pop-in by 38% (1.9 GPa) at the median of 22 crystals, and was the higher in 12, and the order was right in 83% of the pairs whose measurements differ by over 30%."}], "members": [{"member": "tension along [0 0 1]", "note": "In r²SCAN the path becomes unstable at about 3.7% strain and 4.83 GPa, which is 16% of its highest stress, by a soft phonon at q = (1, 0, 0.5). Beyond that the crystal would leave this path. It may fail there, or turn into a less symmetric form that carries more, which wasn't followed. If held to the path, it is stable again at a strain of 12.5%.", "r2SCAN": 31.0, "PBEsol": 29.8, "RPBE": 26.5}, {"member": "tension along [1 0 0]", "note": "In r²SCAN the path becomes unstable at about 14.4% strain and 16.6 GPa, which is 94% of its highest stress, by a soft phonon at q = (0.5, 0.5, 0.5). Beyond that the crystal would leave this path. It may fail there, or turn into a less symmetric form that carries more, which wasn't followed. At the highest stress, r²SCAN has a state with moments of up to 0.34 μB that is 0.8 meV an atom lower. On the same structure its stress is about 16.2 GPa, against 17.6 without spin.", "r2SCAN": 17.6, "PBEsol": 18.0, "RPBE": 16.2}, {"member": "tension along [1 0 1]", "note": "At the highest stress, r²SCAN has a state with moments of up to 0.72 μB that is 16.3 meV an atom lower. On the same structure its stress is about 11.4 GPa, against 14.3 without spin.", "r2SCAN": 14.3, "PBEsol": 13.0, "RPBE": 12.0}, {"member": "tension along [1 1 0]", "note": "In r²SCAN the path becomes unstable at about 7.4% strain and 8.69 GPa, which is 79% of its highest stress, by a soft phonon at q = (0.5, 0.5, 0.5). Beyond that the crystal would leave this path. It may fail there, or turn into a less symmetric form that carries more, which wasn't followed.", "r2SCAN": 10.9, "PBEsol": 10.5, "RPBE": 9.68}, {"member": "tension along [1 1 1]", "note": "In r²SCAN the path becomes unstable at about 10.9% strain and 18.4 GPa, which is 86% of its highest stress, by a soft phonon at q = (0.5, 0.5, 0.5). Beyond that the crystal would leave this path. It may fail there, or turn into a less symmetric form that carries more, which wasn't followed.", "r2SCAN": 21.5, "PBEsol": 20.9, "RPBE": 18.8}, {"member": "compression along [0 0 1]", "note": "In r²SCAN the path becomes unstable at about 10.8% strain and 9.24 GPa, which is 95% of its highest stress, by a soft phonon at q = (0.5, 0.5, 0.5). Beyond that the crystal would leave this path. It may fail there, or turn into a less symmetric form that carries more, which wasn't followed.", "r2SCAN": 9.73, "PBEsol": 9.82, "RPBE": 9.26}, {"member": "compression along [1 0 0]", "note": "At the highest stress, r²SCAN has a state with moments of up to 0.56 μB that is 3.4 meV an atom lower. On the same structure its stress is about 9.28 GPa, against 11.1 without spin.", "r2SCAN": 11.1, "PBEsol": 10.1, "RPBE": 9.74}, {"member": "compression along [1 1 0]", "note": "In r²SCAN the path becomes unstable at about 4.9% strain and 9.93 GPa, which is 6% of its highest stress, by a soft phonon at q = (1, 0, 0.5). Beyond that the crystal would leave this path. It may fail there, or turn into a less symmetric form that carries more, which wasn't followed. If held to the path, it is stable again at a strain of 12.0%. In r²SCAN there is no peak. The stress hadn't clearly fallen at a strain of 30.0%, where the path was ended. Its highest was 170.2 GPa. In PBEsol there is no peak. The stress hadn't clearly fallen at a strain of 30.0%, where the path was ended. Its highest was 173.0 GPa. In RPBE there is no peak. The stress hadn't clearly fallen at a strain of 30.0%, where the path was ended. Its highest was 157.7 GPa."}, {"member": "shear on (0 0 1) along [1 0 0]", "note": "In r²SCAN the path becomes unstable at about 19.1% strain and 17.4 GPa, which is 97% of its highest stress, by a soft phonon at q = (0.5, 0.5, 0.5). Beyond that the crystal would leave this path. It may fail there, or turn into a less symmetric form that carries more, which wasn't followed. At the highest stress, r²SCAN has a state with moments of up to 0.74 μB that is 18.7 meV an atom lower. On the same structure its stress is about 15.1 GPa, against 18.0 without spin.", "r2SCAN": 18.0, "PBEsol": 16.4, "RPBE": 14.8}, {"member": "shear on (0 0 1) along [1 1 0]", "note": "In r²SCAN the path becomes unstable at about 18.8% strain and 17.1 GPa, which is 95% of its highest stress, by a soft phonon at q = (0.5, -0.5, 0). Beyond that the crystal would leave this path. It may fail there, or turn into a less symmetric form that carries more, which wasn't followed. At the highest stress, r²SCAN has a state with moments of up to 0.77 μB that is 8.8 meV an atom lower. On the same structure its stress is about 17.5 GPa, against 17.9 without spin.", "r2SCAN": 17.9, "PBEsol": 16.8, "RPBE": 15.3}, {"member": "shear on (1 1 0) along [1 -1 0]", "note": "At the highest stress, r²SCAN has a state with moments of up to 0.6 μB that is 10.0 meV an atom lower. On the same structure its stress is about 6.37 GPa, against 7.78 without spin.", "r2SCAN": 7.78, "PBEsol": 7.09, "RPBE": 6.7}, {"member": "shear on (1 1 1) along [-1 -1 2]", "note": "In r²SCAN the path becomes unstable at about 5.6% strain and 3.58 GPa, which is 19% of its highest stress, by a soft phonon at q = (1, 0, 0.5). Beyond that the crystal would leave this path. It may fail there, or turn into a less symmetric form that carries more, which wasn't followed. If held to the path, it is stable again at a strain of 21.0%.", "r2SCAN": 18.9, "PBEsol": 17.5, "RPBE": 16.0}, {"member": "shear on (1 1 1) along [1 -1 0]", "note": "At the highest stress, r²SCAN has a state with moments of up to 0.63 μB that is 10.1 meV an atom lower. On the same structure its stress is about 6.77 GPa, against 8.32 without spin.", "r2SCAN": 8.32, "PBEsol": 7.6, "RPBE": 7.1}, {"member": "shear on (1 1 1) along [1 0 -1]", "note": "In r²SCAN the path becomes unstable at about 13.2% strain and 5.69 GPa, which is 85% of its highest stress, by a soft phonon at q = (0.5, 0.5, 0.5). Beyond that the crystal would leave this path. It may fail there, or turn into a less symmetric form that carries more, which wasn't followed.", "r2SCAN": 6.73, "PBEsol": 6.58, "RPBE": 6.12}, {"member": "shear on (1 1 1) along [1 1 -2]", "note": "In r²SCAN the path becomes unstable at about 13.4% strain and 4.92 GPa, which is 84% of its highest stress, by a soft phonon at q = (0.5, 0.5, 0.5). Beyond that the crystal would leave this path. It may fail there, or turn into a less symmetric form that carries more, which wasn't followed. At the highest stress, r²SCAN has a state with moments of up to 0.23 μB that is 1.0 meV an atom lower. On the same structure its stress is about 5.73 GPa, against 5.85 without spin.", "r2SCAN": 5.85, "PBEsol": 5.71, "RPBE": 5.35}, {"member": "uniaxial strain normal to (0 0 1)", "note": "In r²SCAN the path becomes unstable at about 5.4% strain and 9.0 GPa, which is 31% of its highest stress, by a soft phonon at q = (1, 0, 0.5). Beyond that the crystal would leave this path. It may fail there, or turn into a less symmetric form that carries more, which wasn't followed. At the highest stress, r²SCAN has a state with moments of up to 0.74 μB that is 8.0 meV an atom lower. On the same structure its stress is about 29.0 GPa, against 29.0 without spin.", "r2SCAN": 29.0, "PBEsol": 28.1, "RPBE": 25.0}, {"member": "uniaxial strain normal to (1 0 0)", "note": "In r²SCAN the path becomes unstable at about 20.4% strain and 24.0 GPa, which is 96% of its highest stress, by a soft phonon at q = (0.5, 0.5, 0.5). Beyond that the crystal would leave this path. It may fail there, or turn into a less symmetric form that carries more, which wasn't followed. At the highest stress, r²SCAN has a state with moments of up to 0.82 μB that is 43.9 meV an atom lower. On the same structure its stress is about 22.6 GPa, against 24.9 without spin.", "r2SCAN": 24.9, "PBEsol": 24.4, "RPBE": 21.3}, {"member": "uniaxial strain normal to (1 1 0)", "note": "In r²SCAN the path becomes unstable at about 9.0% strain and 13.7 GPa, which is 65% of its highest stress, by a soft phonon at q = (0.5, 0.5, 0.5). Beyond that the crystal would leave this path. It may fail there, or turn into a less symmetric form that carries more, which wasn't followed.", "r2SCAN": 21.0, "PBEsol": 20.3, "RPBE": 18.1}, {"member": "biaxial tension in (0 0 1)", "note": "In r²SCAN the path becomes unstable at about 6.7% strain and 8.35 GPa, which is 92% of its highest stress, by a soft phonon at q = (0.5, 0.5, 0.5). Beyond that the crystal would leave this path. It may fail there, or turn into a less symmetric form that carries more, which wasn't followed. At the highest stress, r²SCAN has a state with moments of up to 0.41 μB that is 2.9 meV an atom lower. On the same structure its stress is about 8.49 GPa, against 9.12 without spin.", "r2SCAN": 9.12, "PBEsol": 9.01, "RPBE": 8.47}, {"member": "biaxial tension in (1 0 0)", "note": "At the highest stress, r²SCAN has a state with moments of up to 0.67 μB that is 16.8 meV an atom lower. On the same structure its stress is about 8.69 GPa, against 9.96 without spin.", "r2SCAN": 9.96, "PBEsol": 9.02, "RPBE": 8.56}, {"member": "biaxial tension in (1 1 0)", "note": "In r²SCAN the path becomes unstable at about 5.2% strain and 10.6 GPa, which is 46% of its highest stress, by a soft phonon at q = (1, 0, 0.5). Beyond that the crystal would leave this path. It may fail there, or turn into a less symmetric form that carries more, which wasn't followed.", "r2SCAN": 22.9, "PBEsol": 22.4, "RPBE": 19.9}, {"member": "hydrostatic tension", "note": "At the highest stress, r²SCAN has a state with moments of up to 1.1 μB that is 81.2 meV an atom lower. On the same structure its stress is about 19.1 GPa, against 21.6 without spin.", "r2SCAN": 21.6, "PBEsol": 21.5, "RPBE": 19.0}], "agreement": {"margin": 0.2, "all methods": {"on_each_member's_sign": {"agree": 21, "disagree": 0}, "on_each_pair's_order": {"agree": 202, "disagree": 4, "too_close_to_tell": 4}}, "PBEsol against r2SCAN": {"on_each_member's_sign": {"agree": 21, "disagree": 0}, "on_each_pair's_order": {"agree": 202, "disagree": 4, "too_close_to_tell": 4}, "mean_difference": -0.646, "mean_absolute_difference_as_percent_of_the_mean_size": 4.3, "mean_absolute_difference_in_changes_between_members_as_percent_of_their_mean_size": 7.1}, "RPBE against r2SCAN": {"on_each_member's_sign": {"agree": 21, "disagree": 0}, "on_each_pair's_order": {"agree": 202, "disagree": 3, "too_close_to_tell": 5}, "mean_difference": -2.11, "mean_absolute_difference_as_percent_of_the_mean_size": 13.1, "mean_absolute_difference_in_changes_between_members_as_percent_of_their_mean_size": 16.2}}}, {"quantity": "the strain at the peak, in per cent", "methods_and_checks": [{"for": ["tension along [0 0 1]", "tension along [1 0 0]", "tension along [1 0 1]", "tension along [1 1 0]", "tension along [1 1 1]"], "about": "The ideal strength is the first peak of the true stress against the engineering strain, along a path that keeps the cell's periodicity and the symmetry that the load leaves. It is an upper bound for a crystal with no defects, and real ones usually fail far below it. Each functional followed its own path in VASP 6.6.1 (a patched build). On the cases calculated so far, the main method missed its check against published measurements, most of them taken from abstracts or at second hand: the limit in tension should be at least the strength of the best whiskers, nanowires and sheets, and was 2.4 times that at the median of 31 axes. But it was over 10% below in 5, mostly fcc metals along [1 1 0], whose measurements are themselves doubtful. Over all, the order was right in 84% of the pairs whose measurements differ by over 30%."}, {"for": ["compression along [0 0 1]", "compression along [1 0 0]", "compression along [1 1 0]", "uniaxial strain normal to (0 0 1)", "uniaxial strain normal to (1 0 0)", "uniaxial strain normal to (1 1 0)", "biaxial tension in (0 0 1)", "biaxial tension in (1 0 0)", "biaxial tension in (1 1 0)", "hydrostatic tension"], "about": "The ideal strength is the first peak of the true stress against the engineering strain, along a path that keeps the cell's periodicity and the symmetry that the load leaves. It is an upper bound for a crystal with no defects, and real ones usually fail far below it. Each functional followed its own path in VASP 6.6.1 (a patched build). Values of this sort haven't been checked against measurements."}, {"for": ["shear on (0 0 1) along [1 0 0]", "shear on (0 0 1) along [1 1 0]", "shear on (1 1 0) along [1 -1 0]", "shear on (1 1 1) along [-1 -1 2]", "shear on (1 1 1) along [1 -1 0]", "shear on (1 1 1) along [1 0 -1]", "shear on (1 1 1) along [1 1 -2]"], "about": "The ideal strength is the first peak of the true stress against the engineering strain, along a path that keeps the cell's periodicity and the symmetry that the load leaves. It is an upper bound for a crystal with no defects, and real ones usually fail far below it. Each functional followed its own path in VASP 6.6.1 (a patched build). On the cases calculated so far, the main method missed its check against published measurements, most of them taken from abstracts or at second hand: a crystal's lowest limit in shear differed from the stress at an indenter's first pop-in by 38% (1.9 GPa) at the median of 22 crystals, and was the higher in 12, and the order was right in 83% of the pairs whose measurements differ by over 30%."}], "members": [{"member": "tension along [0 0 1]", "note": "In r²SCAN the path becomes unstable at about 3.7% strain and 4.83 GPa, which is 16% of its highest stress, by a soft phonon at q = (1, 0, 0.5). Beyond that the crystal would leave this path. It may fail there, or turn into a less symmetric form that carries more, which wasn't followed. If held to the path, it is stable again at a strain of 12.5%.", "r2SCAN": 37.5, "PBEsol": 37.5, "RPBE": 35.0}, {"member": "tension along [1 0 0]", "note": "In r²SCAN the path becomes unstable at about 14.4% strain and 16.6 GPa, which is 94% of its highest stress, by a soft phonon at q = (0.5, 0.5, 0.5). Beyond that the crystal would leave this path. It may fail there, or turn into a less symmetric form that carries more, which wasn't followed. At the highest stress, r²SCAN has a state with moments of up to 0.34 μB that is 0.8 meV an atom lower. On the same structure its stress is about 16.2 GPa, against 17.6 without spin.", "r2SCAN": 17.5, "PBEsol": 17.5, "RPBE": 17.5}, {"member": "tension along [1 0 1]", "note": "At the highest stress, r²SCAN has a state with moments of up to 0.72 μB that is 16.3 meV an atom lower. On the same structure its stress is about 11.4 GPa, against 14.3 without spin.", "r2SCAN": 13.8, "PBEsol": 13.6, "RPBE": 13.6}, {"member": "tension along [1 1 0]", "note": "In r²SCAN the path becomes unstable at about 7.4% strain and 8.69 GPa, which is 79% of its highest stress, by a soft phonon at q = (0.5, 0.5, 0.5). Beyond that the crystal would leave this path. It may fail there, or turn into a less symmetric form that carries more, which wasn't followed.", "r2SCAN": 13.9, "PBEsol": 13.8, "RPBE": 13.8}, {"member": "tension along [1 1 1]", "note": "In r²SCAN the path becomes unstable at about 10.9% strain and 18.4 GPa, which is 86% of its highest stress, by a soft phonon at q = (0.5, 0.5, 0.5). Beyond that the crystal would leave this path. It may fail there, or turn into a less symmetric form that carries more, which wasn't followed.", "r2SCAN": 15.9, "PBEsol": 15.0, "RPBE": 15.9}, {"member": "compression along [0 0 1]", "note": "In r²SCAN the path becomes unstable at about 10.8% strain and 9.24 GPa, which is 95% of its highest stress, by a soft phonon at q = (0.5, 0.5, 0.5). Beyond that the crystal would leave this path. It may fail there, or turn into a less symmetric form that carries more, which wasn't followed.", "r2SCAN": 12.0, "PBEsol": 13.0, "RPBE": 12.9}, {"member": "compression along [1 0 0]", "note": "At the highest stress, r²SCAN has a state with moments of up to 0.56 μB that is 3.4 meV an atom lower. On the same structure its stress is about 9.28 GPa, against 11.1 without spin.", "r2SCAN": 14.0, "PBEsol": 14.0, "RPBE": 14.0}, {"member": "compression along [1 1 0]", "note": "In r²SCAN the path becomes unstable at about 4.9% strain and 9.93 GPa, which is 6% of its highest stress, by a soft phonon at q = (1, 0, 0.5). Beyond that the crystal would leave this path. It may fail there, or turn into a less symmetric form that carries more, which wasn't followed. If held to the path, it is stable again at a strain of 12.0%. In r²SCAN there is no peak. The stress hadn't clearly fallen at a strain of 30.0%, where the path was ended. Its highest was 170.2 GPa. In PBEsol there is no peak. The stress hadn't clearly fallen at a strain of 30.0%, where the path was ended. Its highest was 173.0 GPa. In RPBE there is no peak. The stress hadn't clearly fallen at a strain of 30.0%, where the path was ended. Its highest was 157.7 GPa."}, {"member": "shear on (0 0 1) along [1 0 0]", "note": "In r²SCAN the path becomes unstable at about 19.1% strain and 17.4 GPa, which is 97% of its highest stress, by a soft phonon at q = (0.5, 0.5, 0.5). Beyond that the crystal would leave this path. It may fail there, or turn into a less symmetric form that carries more, which wasn't followed. At the highest stress, r²SCAN has a state with moments of up to 0.74 μB that is 18.7 meV an atom lower. On the same structure its stress is about 15.1 GPa, against 18.0 without spin.", "r2SCAN": 21.0, "PBEsol": 21.0, "RPBE": 21.0}, {"member": "shear on (0 0 1) along [1 1 0]", "note": "In r²SCAN the path becomes unstable at about 18.8% strain and 17.1 GPa, which is 95% of its highest stress, by a soft phonon at q = (0.5, -0.5, 0). Beyond that the crystal would leave this path. It may fail there, or turn into a less symmetric form that carries more, which wasn't followed. At the highest stress, r²SCAN has a state with moments of up to 0.77 μB that is 8.8 meV an atom lower. On the same structure its stress is about 17.5 GPa, against 17.9 without spin.", "r2SCAN": 24.5, "PBEsol": 24.5, "RPBE": 24.5}, {"member": "shear on (1 1 0) along [1 -1 0]", "note": "At the highest stress, r²SCAN has a state with moments of up to 0.6 μB that is 10.0 meV an atom lower. On the same structure its stress is about 6.37 GPa, against 7.78 without spin.", "r2SCAN": 22.5, "PBEsol": 22.4, "RPBE": 22.1}, {"member": "shear on (1 1 1) along [-1 -1 2]", "note": "In r²SCAN the path becomes unstable at about 5.6% strain and 3.58 GPa, which is 19% of its highest stress, by a soft phonon at q = (1, 0, 0.5). Beyond that the crystal would leave this path. It may fail there, or turn into a less symmetric form that carries more, which wasn't followed. If held to the path, it is stable again at a strain of 21.0%.", "r2SCAN": 32.8, "PBEsol": 31.5, "RPBE": 31.5}, {"member": "shear on (1 1 1) along [1 -1 0]", "note": "At the highest stress, r²SCAN has a state with moments of up to 0.63 μB that is 10.1 meV an atom lower. On the same structure its stress is about 6.77 GPa, against 8.32 without spin.", "r2SCAN": 21.0, "PBEsol": 21.0, "RPBE": 21.0}, {"member": "shear on (1 1 1) along [1 0 -1]", "note": "In r²SCAN the path becomes unstable at about 13.2% strain and 5.69 GPa, which is 85% of its highest stress, by a soft phonon at q = (0.5, 0.5, 0.5). Beyond that the crystal would leave this path. It may fail there, or turn into a less symmetric form that carries more, which wasn't followed.", "r2SCAN": 19.5, "PBEsol": 21.0, "RPBE": 21.0}, {"member": "shear on (1 1 1) along [1 1 -2]", "note": "In r²SCAN the path becomes unstable at about 13.4% strain and 4.92 GPa, which is 84% of its highest stress, by a soft phonon at q = (0.5, 0.5, 0.5). Beyond that the crystal would leave this path. It may fail there, or turn into a less symmetric form that carries more, which wasn't followed. At the highest stress, r²SCAN has a state with moments of up to 0.23 μB that is 1.0 meV an atom lower. On the same structure its stress is about 5.73 GPa, against 5.85 without spin.", "r2SCAN": 21.0, "PBEsol": 21.0, "RPBE": 21.0}, {"member": "uniaxial strain normal to (0 0 1)", "note": "In r²SCAN the path becomes unstable at about 5.4% strain and 9.0 GPa, which is 31% of its highest stress, by a soft phonon at q = (1, 0, 0.5). Beyond that the crystal would leave this path. It may fail there, or turn into a less symmetric form that carries more, which wasn't followed. At the highest stress, r²SCAN has a state with moments of up to 0.74 μB that is 8.0 meV an atom lower. On the same structure its stress is about 29.0 GPa, against 29.0 without spin.", "r2SCAN": 36.0, "PBEsol": 36.0, "RPBE": 33.0}, {"member": "uniaxial strain normal to (1 0 0)", "note": "In r²SCAN the path becomes unstable at about 20.4% strain and 24.0 GPa, which is 96% of its highest stress, by a soft phonon at q = (0.5, 0.5, 0.5). Beyond that the crystal would leave this path. It may fail there, or turn into a less symmetric form that carries more, which wasn't followed. At the highest stress, r²SCAN has a state with moments of up to 0.82 μB that is 43.9 meV an atom lower. On the same structure its stress is about 22.6 GPa, against 24.9 without spin.", "r2SCAN": 27.0, "PBEsol": 27.0, "RPBE": 27.0}, {"member": "uniaxial strain normal to (1 1 0)", "note": "In r²SCAN the path becomes unstable at about 9.0% strain and 13.7 GPa, which is 65% of its highest stress, by a soft phonon at q = (0.5, 0.5, 0.5). Beyond that the crystal would leave this path. It may fail there, or turn into a less symmetric form that carries more, which wasn't followed.", "r2SCAN": 30.0, "PBEsol": 24.0, "RPBE": 24.0}, {"member": "biaxial tension in (0 0 1)", "note": "In r²SCAN the path becomes unstable at about 6.7% strain and 8.35 GPa, which is 92% of its highest stress, by a soft phonon at q = (0.5, 0.5, 0.5). Beyond that the crystal would leave this path. It may fail there, or turn into a less symmetric form that carries more, which wasn't followed. At the highest stress, r²SCAN has a state with moments of up to 0.41 μB that is 2.9 meV an atom lower. On the same structure its stress is about 8.49 GPa, against 9.12 without spin.", "r2SCAN": 8.0, "PBEsol": 9.0, "RPBE": 9.0}, {"member": "biaxial tension in (1 0 0)", "note": "At the highest stress, r²SCAN has a state with moments of up to 0.67 μB that is 16.8 meV an atom lower. On the same structure its stress is about 8.69 GPa, against 9.96 without spin.", "r2SCAN": 10.0, "PBEsol": 9.6, "RPBE": 9.6}, {"member": "biaxial tension in (1 1 0)", "note": "In r²SCAN the path becomes unstable at about 5.2% strain and 10.6 GPa, which is 46% of its highest stress, by a soft phonon at q = (1, 0, 0.5). Beyond that the crystal would leave this path. It may fail there, or turn into a less symmetric form that carries more, which wasn't followed.", "r2SCAN": 22.0, "PBEsol": 22.0, "RPBE": 22.0}, {"member": "hydrostatic tension", "note": "At the highest stress, r²SCAN has a state with moments of up to 1.1 μB that is 81.2 meV an atom lower. On the same structure its stress is about 19.1 GPa, against 21.6 without spin.", "r2SCAN": 16.0, "PBEsol": 16.0, "RPBE": 16.0}], "agreement": {"margin": 2.0, "all methods": {"on_each_member's_sign": {"agree": 21, "disagree": 0}, "on_each_pair's_order": {"agree": 171, "disagree": 1, "too_close_to_tell": 38}}, "PBEsol against r2SCAN": {"on_each_member's_sign": {"agree": 21, "disagree": 0}, "on_each_pair's_order": {"agree": 172, "disagree": 1, "too_close_to_tell": 37}, "mean_difference": -0.262, "mean_absolute_difference_as_percent_of_the_mean_size": 2.9, "mean_absolute_difference_in_changes_between_members_as_percent_of_their_mean_size": 11.7}, "RPBE against r2SCAN": {"on_each_member's_sign": {"agree": 21, "disagree": 0}, "on_each_pair's_order": {"agree": 173, "disagree": 1, "too_close_to_tell": 36}, "mean_difference": -0.5, "mean_absolute_difference_as_percent_of_the_mean_size": 4.0, "mean_absolute_difference_in_changes_between_members_as_percent_of_their_mean_size": 15.4}}}]}